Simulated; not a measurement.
{"subject": "Segregation of Ta to the (11-21)[1-100] symmetric tilt boundary of Ru (hcp)", "series": ["Guests at the (11-21)[1-100] symmetric tilt boundary of Ru (hcp), in which the guest changes", "Ta at the grain boundaries of Ru (hcp), in which the boundary changes", "Ta at the (11-21)[1-100] symmetric tilt boundary of hcp metals, in which the host changes"], "method": "Plane-wave PAW r²SCAN, at a cutoff of 450 eV, with no spin–orbit coupling, zero-point energy or entropy. The periodic cell has 160 sites and one guest for every 0.84 nm² of the boundary, 9.4 Å from its images. Its size is fixed, and its second boundary, whose atoms are held, is 12.9 Å away. The learned potential PET-MAD proposed forms at the boundary from 21 starts. r²SCAN relaxed 6 of those forms, mostly the likeliest to be lowest. The perfect crystal, in a cell of 96 sites, was searched likewise. The starts had the guest both on sites and in holes, and an atom that it replaces goes to the perfect crystal. A guest beside a vacancy wasn't tried, and a large one may lie lower there. Relaxations ran to 0.015 eV/Å, looser than the program's default, on 5 k-points with a Gaussian smearing of 0.25 eV. Each energy is a single point on 29 k-points, at a smearing of 0.15 eV, with a search for lower electronic states, extrapolated to no smearing. In those the program solves a few k-points and interpolates to the rest, which isn't its default, and the search's trials take a coarser mesh. The other cells' meshes are about as dense. The other methods are such single points on r²SCAN's lowest structures, scaled to their own volume of Ru: PBEsol (360 eV, lengths × 0.9954) and RPBE (360 eV, lengths × 1.0116). Neighbours are an element's atoms up to 1.25 times as far as its nearest. A segregation energy is a form's energy less that of the guest's lowest form in the perfect crystal, so a negative one means that the boundary binds it. Whether the guest would dissolve or precipitate isn't tested.", "known_errors": "In our tests on 14 cases in metals, twice the area moved the lowest segregation energy by 0.04 eV on average (6% of the mean size, and at most 0.20 eV), and the change in the work of separation by 0.05 eV on average (5% of the mean size, and at most 0.39 eV). Harder searches on other potentials found a form over 0.05 eV lower, in the bulk or at the boundary, in none of 40 random cases, and on the faces in 1 of 40.", "lab_check": "This sort missed its lab check, of segregation energies in metals. Differences between guests' enthalpies in one metal were off by 0.43 eV, or 139% of their measured size. The median of three of our higher-energy boundaries stood for a polycrystal. Ours is the lowest site's energy at 0 K, while a measurement is made hot, and averages over many sites.", "clean_boundary": {"method": "r²SCAN", "crystal": "hcp", "disorientation_deg": 35.21, "energy_J_m2": 0.995, "excess_volume_A": 0.05, "work_of_separation_J_m2": 6.13, "roomiest_hole_radius_A": 1.89, "roomiest_hole_radius_in_the_bulk_A": 1.89, "repeat_in_coincidence_cells": 1, "found_by": "A search of 2,897 trials on interatomic potentials, ranked by the learned PET-MAD, varied the grains' slide, the boundary's number of atoms and its repeat, at the crystal's composition. r²SCAN relaxed the lowest candidates, and this is the lowest of those that ended soundly, or the simplest that ties with it."}, "in_the_perfect_crystal": [{"form": "in place of Ru", "r²SCAN": {"site_without_the_guest": {"neighbours": "12 Ru at a mean 2.67 Å", "Voronoi_volume_A3": 13.5}, "guest_to_neighbours_A": {"Ru": [2.68, 2.68, 2.68, 2.68, 2.68, 2.68, 2.74, 2.74, 2.74, 2.74, 2.74, 2.74]}, "guest_Voronoi_volume_A3": 14.0, "largest_move_of_the_host_A": 0.03, "guest_Bader_charge_e": 1.4}}], "at_the_boundary": [{"form": "in place of Ru, 1.3 Å from the plane (the roomiest site)", "such_places_per_nm2": 9.55, "r²SCAN": {"site_without_the_guest": {"neighbours": "12 Ru at a mean 2.70 Å", "Voronoi_volume_A3": 13.7}, "guest_to_neighbours_A": {"Ru": [2.59, 2.59, 2.61, 2.68, 2.68, 2.7, 2.71, 2.75, 2.78, 2.78, 2.93, 3.11]}, "guest_Voronoi_volume_A3": 14.3, "largest_move_of_the_host_A": 0.14, "guest_Bader_charge_e": 1.4, "segregation_energy_eV": -0.34}}, {"form": "in place of Ru, 0.7 Å from the plane", "such_places_per_nm2": 9.55, "r²SCAN": {"site_without_the_guest": {"neighbours": "12 Ru at a mean 2.71 Å", "Voronoi_volume_A3": 13.7}, "guest_to_neighbours_A": {"Ru": [2.56, 2.61, 2.62, 2.66, 2.69, 2.69, 2.72, 2.74, 2.75, 2.83, 2.97, 3.07]}, "guest_Voronoi_volume_A3": 14.3, "largest_move_of_the_host_A": 0.09, "guest_Bader_charge_e": 1.39, "segregation_energy_eV": -0.31}}, {"form": "in place of Ru, on the plane", "such_places_per_nm2": 4.77, "r²SCAN": {"site_without_the_guest": {"neighbours": "12 Ru at a mean 2.70 Å", "Voronoi_volume_A3": 13.7}, "guest_to_neighbours_A": {"Ru": [2.58, 2.58, 2.64, 2.64, 2.68, 2.68, 2.76, 2.76, 2.78, 2.78, 2.92, 2.92]}, "guest_Voronoi_volume_A3": 14.2, "largest_move_of_the_host_A": 0.07, "guest_Bader_charge_e": 1.37, "segregation_energy_eV": -0.24}}, {"form": "in place of Ru, 1.9 Å from the plane", "such_places_per_nm2": 9.55, "r²SCAN": {"site_without_the_guest": {"neighbours": "12 Ru at a mean 2.68 Å", "Voronoi_volume_A3": 13.6}, "guest_to_neighbours_A": {"Ru": [2.61, 2.65, 2.65, 2.67, 2.7, 2.7, 2.72, 2.73, 2.75, 2.77, 2.85, 2.85]}, "guest_Voronoi_volume_A3": 14.2, "largest_move_of_the_host_A": 0.17, "guest_Bader_charge_e": 1.39, "segregation_energy_eV": -0.2}}, {"form": "in place of Ru, 2.6 Å from the plane (the tightest site)", "such_places_per_nm2": 9.55, "r²SCAN": {"site_without_the_guest": {"neighbours": "12 Ru at a mean 2.67 Å", "Voronoi_volume_A3": 13.4}, "guest_to_neighbours_A": {"Ru": [2.66, 2.66, 2.67, 2.68, 2.68, 2.68, 2.7, 2.72, 2.75, 2.76, 2.76, 2.77]}, "guest_Voronoi_volume_A3": 14.0, "largest_move_of_the_host_A": 0.11, "guest_Bader_charge_e": 1.39, "segregation_energy_eV": -0.09}}, {"form": "in place of Ru, 3.2 Å from the plane", "such_places_per_nm2": 9.55, "r²SCAN": {"site_without_the_guest": {"neighbours": "12 Ru at a mean 2.67 Å", "Voronoi_volume_A3": 13.4}, "guest_to_neighbours_A": {"Ru": [2.64, 2.67, 2.67, 2.68, 2.69, 2.69, 2.69, 2.73, 2.74, 2.74, 2.76, 2.77]}, "guest_Voronoi_volume_A3": 14.0, "largest_move_of_the_host_A": 0.11, "guest_Bader_charge_e": 1.4, "segregation_energy_eV": -0.06}}], "lowest_form": {"segregation_energy_eV": {"r²SCAN": -0.34, "PBEsol": -0.34, "RPBE": -0.3}, "agreement": "The methods agree on the sign. In r²SCAN, PBEsol and RPBE the boundary binds the guest. They span 0.04 eV, or 12% of the largest."}, "cohesion": {"method": "The cell is parted at the weakest cut that was found for the clean boundary (others may be as weak) by 13 Å of vacuum, with a dipole correction, and relaxed. The change in the work of separation is the guest's energy on the faces less that in its lowest form at the boundary (Rice and Wang's measure), so a positive one strengthens it and a negative one embrittles it. This is ideal brittle parting, with no plasticity, and it matters only as far as the guest gathers there. r²SCAN relaxed 6 of the potential's forms on the faces.", "lab_check": "This sort passed its lab check, of the sign of a guest's effect on cohesion in metals. Most of those measurements are loose, and the size of the change is unchecked.", "doubts": ["Some of these results are doubtful; see the notes after them."], "with_the_guest_in_its_lowest_form_on_or_just_under_either_face": {"form": "in place of Ru, 1.0 Å beneath the outermost plane of a face, though open to the vacuum", "r²SCAN": {"site_without_the_guest": {"neighbours": "10 Ru at a mean 2.66 Å", "Voronoi_volume_A3": 17.3}, "guest_to_neighbours_A": {"Ru": [2.58, 2.63, 2.65, 2.69, 2.7, 2.71, 2.71, 2.71, 2.84, 2.86]}, "largest_move_of_the_host_A": 0.13, "guest_Bader_charge_e": 1.32, "change_in_work_function_eV": 0.02, "segregation_energy_eV": -0.48}, "change_in_work_of_separation_eV_per_guest": {"r²SCAN": -0.15, "PBEsol": -0.25, "RPBE": -0.17}, "at_this_coverage": {"r²SCAN": {"J_m2": -0.03, "percent_of_the_clean_work": -0.5}}, "agreement": "The methods agree on the sign. In r²SCAN, PBEsol and RPBE it lowers the work of separation of the boundary. They span 0.10 eV, or 40% of the largest."}, "with_the_guest_left_where_that_cut_finds_it": "the same form", "notes_on_the_results": {"doubts": ["In r²SCAN, on the faces, the cell without the guest is magnetic, which may be an artefact."]}}, "structure": {"about": "The lowest form at the boundary, relaxed in r²SCAN, in Å, from the guest outwards. The boundary is normal to z.", "cell": [[9.367, 0.0, 0.0], [-4.684, 8.943, 0.0], [0.0, 0.0, 25.881]], "atoms": "Ta 0.00 0.00 0.00; Ru 2.21 0.30 1.30; Ru -1.46 -2.05 0.62; Ru -1.50 2.03 -0.66; Ru 0.85 1.63 -1.95; Ru -0.32 -0.05 2.66; Ru -2.32 -0.43 -1.32; Ru 0.87 -2.48 -0.66; Ru 0.05 -0.84 -2.61; Ru 0.99 2.52 0.62; Ru 2.41 -0.42 -1.33; Ru -2.58 0.30 1.37; Ru 1.17 -2.05 2.02; Ru -1.16 2.39 2.00; Ru -1.50 1.19 -3.23; Ru -1.50 -2.85 -1.96; Ru 3.21 2.00 -0.65; Ru 3.24 -2.03 0.57; Ru 1.19 1.98 3.25; Ru 0.03 4.04 -1.30; Ru -1.16 -2.49 3.26; Ru -0.14 -4.18 1.30; Ru 2.03 -0.44 3.92; Ru -3.79 2.45 0.59; Ru -3.55 -2.05 2.03; Ru -3.83 1.61 -1.95; Ru -4.66 -0.01 -0.04; Ru 0.84 0.78 -4.54; Ru -2.29 -1.25 -3.89; Ru 0.83 -3.28 -3.25; Ru 3.17 1.20 -3.25; Ru 3.18 -2.87 -1.95; Ru 2.40 -1.25 -3.89; Ru -2.65 -0.44 3.91; Ru -1.12 1.60 4.55; Ru -2.29 -4.45 -0.08; Ru -2.28 3.64 -2.60; Ru -2.33 4.46 -0.04; Ru 0.05 3.23 -3.89; Ru 2.40 3.65 -2.60; Ru 4.40 -0.02 2.65; Ru -3.48 2.00 3.27; Ru -0.33 -0.86 5.20; Ru 3.53 -2.48 3.26; Ru 0.05 -1.66 -5.18; Ru 4.73 -0.85 -2.59; Ru 1.22 -2.88 4.55; Ru 2.02 4.43 2.62; Ru -0.31 4.03 3.91; Ru -2.62 4.44 2.63; Ru 3.57 1.59 4.55; Ru -3.85 0.78 -4.54; Ru -1.51 0.37 -5.81; Ru -1.51 -3.69 -4.54; Ru 1.23 1.17 5.85; Ru 5.55 -2.47 -0.64; Ru 4.48 -4.17 1.34; Ru -2.29 2.81 -5.17; Ru -4.67 4.05 -1.32; Ru 2.39 2.81 -5.18; Ru 2.01 3.61 5.18; Ru 3.18 0.37 -5.81; Ru 3.18 -3.70 -4.54; Ru -5.87 2.43 2.02; Ru -1.12 -3.30 5.85; Ru 4.35 -0.86 5.20; Ru -4.63 3.22 -3.89; Ru -2.68 3.61 5.19; Ru -3.45 1.17 5.84; Ru 0.05 2.40 -6.46; Ru 2.01 -1.27 6.49; Ru -2.67 -1.27 6.50; Ru 0.83 -0.04 -7.11; Ru -2.29 -2.07 -6.46; Ru 0.84 -4.10 -5.81; Ru 2.39 -2.07 -6.46; Ru 5.52 -3.28 -3.24; Ru 4.73 -1.66 -5.18; Ru -0.33 3.20 6.49; Ru -1.12 0.76 7.14; Ru -4.99 4.04 3.91; Ru 3.57 -3.30 5.84; Ru -0.33 -1.67 7.77; Ru 5.91 -2.89 4.55; Ru 3.57 0.76 7.14; Ru -3.85 -0.04 -7.11; Ru 1.23 -3.71 7.14; Ru 0.05 -2.48 -7.75; Ru -4.63 2.40 -6.46; Ru -2.29 1.99 -7.76; Ru 2.39 1.99 -7.76; Ru 2.02 2.80 7.77; Ru 1.23 0.36 8.41; Ru -1.51 4.43 -7.11; Ru -1.51 -0.46 -8.39; Ru -2.67 2.80 7.77; Ru -5.01 3.20 6.49; Ru 3.18 -0.46 -8.39; Ru 5.52 -4.10 -5.81; Ru 4.36 -1.68 7.77; Ru -3.46 0.36 8.41; Ru 0.02 1.56 -9.04; Ru 0.83 4.01 -8.40; Ru -0.33 2.39 9.05; Ru 4.74 -2.48 -7.76; Ru -1.11 -4.11 8.41; Ru 2.01 -2.08 9.05; Ru -2.67 -2.08 9.05; Ru -1.11 -0.05 9.70; Ru -2.32 -2.91 -9.04; Ru 0.87 -0.86 -9.70; Ru 2.36 -2.91 -9.04; Ru 5.91 -3.71 7.14; Ru 3.57 -4.11 8.41; Ru -3.85 4.01 -8.39; Ru -4.67 1.56 -9.04; Ru 3.58 -0.05 9.70; Ru -6.19 4.43 -7.10; Ru -1.47 3.61 -9.70; Ru -3.81 -0.86 -9.70; Ru -5.01 2.39 9.05; Ru -2.32 1.16 -10.30; Ru 2.36 1.16 -10.30; Ru -0.33 -2.49 10.36; Ru 2.01 1.98 10.36; Ru 1.23 4.42 9.70; Ru 0.02 -3.31 -10.30; Ru -2.67 1.98 10.36; Ru 1.23 -0.47 10.99; Ru -1.45 -1.29 -10.92; Ru -3.45 4.42 9.70; Ru 0.90 3.18 -10.92; Ru 3.24 -1.29 -10.92; Ru 4.35 -2.49 10.36; Ru -3.45 -0.47 10.99; Ru -0.14 0.85 -11.64; Ru -0.30 1.56 11.63; Ru -1.11 4.00 10.99; Ru 4.70 -3.31 -10.30; Ru -3.79 3.18 -10.92; Ru -6.15 3.61 -9.70; Ru 2.05 -2.91 11.63; Ru -2.64 -2.91 11.63; Ru -1.15 -0.86 12.30; Ru 2.20 -3.62 -11.64; Ru -2.48 -3.62 -11.64; Ru 1.17 -1.29 -12.36; Ru -4.82 0.85 -11.64; Ru -4.98 1.56 11.63; Ru -1.17 3.18 -12.36; Ru 3.54 -0.86 12.30; Ru 1.20 3.61 12.30; Ru -3.51 -1.29 -12.36; Ru -5.80 4.00 10.99; Ru 2.05 1.16 12.90; Ru -2.64 1.16 12.90; Ru -3.49 3.61 12.30; Ru -0.30 -3.31 12.90; Ru 4.39 -3.31 12.90; Ru -5.85 3.18 -12.36"}, "run_times": ["relaxations with the learned potential PET-MAD, which propose the guest's sites, 3 runs (96 to 160 atoms): 176 to 307 s each on 16 vCPUs (AMD EPYC).", "r²SCAN relaxation, 4 runs (96 to 97 atoms): 79 to 644 s each on 8 vCPUs (AMD EPYC).", "r²SCAN single point, with a search for lower electronic states, in the DFT code, 2 runs (96 atoms): 659 to 825 s each on 8 vCPUs (AMD EPYC).", "PBEsol stresses of the perfect crystal, for its lattice, in the DFT code (2 atoms): 13 s on 16 vCPUs (AMD EPYC).", "PBEsol single point, with a search for lower electronic states, in the DFT code, 2 runs (96 atoms): 295 to 528 s each on 8 vCPUs (AMD EPYC).", "RPBE stresses of the perfect crystal, for its lattice, in the DFT code (2 atoms): 13 s on 16 vCPUs (AMD EPYC).", "RPBE single point, with a search for lower electronic states, in the DFT code, 2 runs (96 atoms): 255 to 564 s each on 8 vCPUs (AMD EPYC).", "r²SCAN relaxation, 16 runs (160 to 161 atoms): 11 to 99 s each on one H200.", "r²SCAN relaxation (160 atoms): 336 s on 16 vCPUs (AMD EPYC).", "r²SCAN single point, with a search for lower electronic states, in the DFT code, 10 runs (160 atoms): 55 to 249 s each on one H200.", "r²SCAN single point, with a search for lower electronic states, in the DFT code (160 atoms): 1,881 s on 16 vCPUs (AMD EPYC).", "PBEsol single point, with a search for lower electronic states, in the DFT code, 4 runs (160 atoms): 25 to 104 s each on one H200.", "RPBE single point, with a search for lower electronic states, in the DFT code, 3 runs (160 atoms): 27 to 48 s each on one H200.", "RPBE single point, with a search for lower electronic states, in the DFT code (160 atoms): 30 s on one H100.", "r²SCAN relaxation, 2 runs (160 to 161 atoms): 53 to 112 s each on one H100.", "r²SCAN single point, with a search for lower electronic states, in the DFT code, 2 runs (160 atoms): 273 to 288 s each on one H100."]}